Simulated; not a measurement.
{"material": "amorphous Si₇₉Sc₁₃Al₈ oxynitride with 26% N", "family": "silicate, aluminate and oxynitride glasses", "design": {"Al": 8, "Mg": 0, "Sr": 0, "La": 0, "Y": 0, "Sc": 13, "Ta": 0, "Ti": 0, "nitrogen": 26}, "nominal_atomic_percent": {"Si": 29.51, "Sc": 4.86, "Al": 2.99, "O": 46.36, "N": 16.29}, "method": "One small cell of this glass, which a learned potential quenched from the melt. r²SCAN in the DFT code relaxed the atoms without spin, in a cell whose volume the potential had set, and HSE06 was run on the result. A gap lies between a cell's highest filled and lowest empty levels at Γ, so tail and defect states count. The formation energy is from the elements' crystals and O₂ and N₂ molecules, with no correction. The quench is many orders of magnitude faster than any real melt's, and the glass has no hydrogen or pores, so a deposited film may be denser or lighter. This composition may crystallise, unmix or lose nitrogen when it is really melted.", "check_against_measurements": "None of these values has been checked against measurements.", "atoms_in_the_cell": {"Al": 3, "N": 13, "O": 37, "Sc": 4, "Si": 23}, "shows_crystalline_order": false, "formation_energy_ev_per_atom": -2.459, "r2scan_gap_ev": 3.084, "hse06_gap_ev": 4.119, "relaxation": {"converged": true, "steps": 8, "energy_change_ev": -0.169, "largest_force_left_ev_per_angstrom": 0.057}, "structure_from_the_learned_potential": {"cubic_cell_side_angstrom": 10.129, "positions_angstrom": {"Al": [[1.61, 9.683, 0.649], [1.28, 1.179, 6.039], [5.644, 5.194, 0.422]], "N": [[0.041, 4.478, 4.729], [8.728, 8.021, 1.892], [0.044, 7.371, 7.55], [9.384, 2.123, 3.29], [7.696, 1.052, 5.577], [2.078, 6.359, 5.544], [4.58, 6.266, 4.098], [7.327, 1.17, 0.395], [5.287, 6.442, 9.243], [10.001, 2.372, 6.677], [7.432, 3.452, 3.917], [5.038, 9.962, 1.066], [8.906, 6.05, 9.813]], "O": [[4.314, 4.869, 1.707], [10.094, 6.902, 3.809], [8.764, 5.012, 7.164], [5.336, 2.473, 1.809], [5.018, 8.787, 3.399], [1.274, 0.761, 4.342], [8.835, 9.967, 7.579], [7.256, 8.196, 10.069], [0.361, 0.387, 1.653], [2.562, 9.349, 2.089], [1.194, 9.863, 7.041], [2.876, 9.815, 9.592], [7.66, 2.167, 8.06], [1.819, 2.42, 2.277], [4.57, 1.595, 9.174], [6.216, 3.629, 9.564], [2.59, 6.62, 8.316], [1.079, 4.778, 7.297], [6.869, 5.907, 1.378], [5.808, 8.228, 5.765], [4.939, 2.045, 4.631], [2.794, 1.929, 6.402], [4.448, 5.749, 6.807], [8.891, 3.357, 10.043], [7.466, 7.35, 7.771], [5.353, 9.159, 8.569], [0.222, 9.269, 9.605], [3.842, 4.283, 9.087], [5.05, 3.085, 7.062], [6.995, 0.722, 2.979], [2.171, 5.603, 2.979], [3.933, 7.343, 1.608], [1.088, 4.571, 0.286], [7.207, 7.065, 3.891], [3.616, 4.079, 5.017], [9.353, 4.709, 2.132], [8.798, 8.913, 4.606]], "Sc": [[5.444, 3.551, 3.476], [8.716, 9.78, 0.831], [7.533, 9.141, 6.035], [2.563, 3.73, 1.124]], "Si": [[3.707, 6.131, 2.627], [4.009, 5.851, 8.356], [0.746, 1.377, 2.966], [7.967, 6.969, 0.841], [6.134, 1.076, 1.61], [7.84, 1.724, 4.031], [8.584, 1.473, 6.924], [9.07, 3.807, 3.492], [4.107, 8.941, 2.071], [1.431, 6.376, 7.179], [9.988, 4.074, 6.446], [9.631, 4.682, 0.5], [0.136, 9.104, 7.943], [7.594, 2.531, 9.615], [8.721, 7.73, 3.541], [1.035, 5.818, 4.251], [3.652, 5.67, 5.422], [4.057, 2.65, 5.803], [8.819, 6.379, 8.087], [5.7, 7.608, 4.301], [4.897, 3.051, 8.639], [6.228, 7.793, 8.846], [4.443, 0.002, 9.582]]}}, "structure_relaxed_by_dft": {"cubic_cell_side_angstrom": 10.129, "positions_angstrom": {"Al": [[1.636, 9.681, 0.683], [1.318, 1.171, 6.062], [5.613, 5.158, 0.387]], "N": [[0.022, 4.477, 4.727], [8.698, 8.005, 1.911], [0.047, 7.376, 7.558], [9.35, 2.108, 3.33], [7.676, 1.055, 5.6], [2.088, 6.337, 5.526], [4.583, 6.262, 4.062], [7.372, 1.193, 0.43], [5.271, 6.453, 9.232], [10.007, 2.367, 6.657], [7.409, 3.464, 3.953], [5.047, 10.002, 1.063], [8.862, 6.063, 9.816]], "O": [[4.278, 4.877, 1.673], [10.113, 6.93, 3.819], [8.747, 5.014, 7.173], [5.36, 2.517, 1.809], [5.099, 8.761, 3.365], [1.282, 0.762, 4.368], [8.871, 9.983, 7.596], [7.192, 8.182, 10.114], [0.365, 0.364, 1.686], [2.603, 9.398, 2.123], [1.25, 9.853, 7.073], [2.89, 9.8, 9.601], [7.663, 2.159, 8.058], [1.75, 2.433, 2.314], [4.565, 1.593, 9.129], [6.222, 3.616, 9.534], [2.598, 6.614, 8.281], [1.064, 4.783, 7.295], [6.823, 5.869, 1.372], [5.843, 8.19, 5.739], [4.941, 2.011, 4.581], [2.827, 1.945, 6.422], [4.475, 5.761, 6.771], [8.898, 3.373, 10.015], [7.469, 7.385, 7.78], [5.363, 9.169, 8.564], [0.251, 9.266, 9.614], [3.877, 4.28, 9.027], [5.102, 3.067, 7.014], [6.975, 0.737, 2.989], [2.173, 5.562, 2.954], [3.921, 7.373, 1.602], [1.052, 4.612, 0.271], [7.226, 6.974, 3.874], [3.668, 4.059, 5.005], [9.327, 4.699, 2.129], [8.748, 8.903, 4.612]], "Sc": [[5.454, 3.57, 3.492], [8.751, 9.771, 0.834], [7.525, 9.169, 6.056], [2.434, 3.821, 1.283]], "Si": [[3.71, 6.147, 2.596], [4.019, 5.845, 8.314], [0.706, 1.361, 3.011], [7.915, 6.958, 0.864], [6.148, 1.111, 1.617], [7.79, 1.73, 4.053], [8.594, 1.474, 6.922], [9.039, 3.789, 3.499], [4.144, 8.966, 2.082], [1.425, 6.373, 7.161], [9.975, 4.067, 6.452], [9.592, 4.696, 0.498], [0.163, 9.116, 7.948], [7.604, 2.527, 9.612], [8.7, 7.708, 3.563], [1.016, 5.813, 4.252], [3.666, 5.651, 5.388], [4.094, 2.617, 5.779], [8.809, 6.384, 8.091], [5.748, 7.575, 4.28], [4.921, 3.044, 8.587], [6.224, 7.804, 8.851], [4.453, 0.015, 9.581]]}}, "run_times": ["a learned potential's quench at 7 K/ps in LAMMPS, 4 melts to a run, 4 runs (399 to 404 atoms): 3,518 to 4,807 s each on 4 vCPUs (AMD EPYC).", "a learned potential's quench of 6 small cells in LAMMPS (80 atoms): 200 s on 4 vCPUs (AMD EPYC).", "r²SCAN relaxation, 6 runs (78 to 83 atoms): 14 to 68 s each on 16 vCPUs (AMD EPYC, Intel Xeon).", "r²SCAN single point, 6 runs (78 to 83 atoms): 6 to 7 s each on 16 vCPUs (AMD EPYC, Intel Xeon).", "HSE06 single point, 6 runs (78 to 83 atoms): 12 to 26 s each on 16 vCPUs (AMD EPYC, Intel Xeon)."]}